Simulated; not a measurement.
{"reaction": "HfCl4 + cyclo[NHSiH2NHSiH2] → Hf(cyclo[NSiH2NHSiH2])Cl3 + HCl", "site": "cyclo[NHSiH2NHSiH2] stands for a silazane ring of two Si. The surface is silicon nitride.", "what": "Exchange. It breaks Hf–Cl and H–N, and makes Hf–N and H–Cl.", "about": "In area-selective deposition, unwanted growth often starts at a few sites or flaws of the surface that should stay bare. This is one first reaction at such a site, of a precursor, a fragment of one, an inhibitor, a co-reactant or a by-product. The second reactant is a small molecule that stands for one site of a surface, and its other groups only cap the bonds that would go on into the solid. It's free in the gas, so it lacks the solid's stiffness, crowding and neighbouring sites, and a cap that bends round and binds can set a value or a trend. Each molecule is taken as a monomer, though some dimerise, as many of Al's do. The entropies and rates are those of two free molecules, so they don't give a chance of sticking to a surface. The reaction was listed by rule, so the same pair may react faster in another way, and its molecules may never have been made. A complex may be held by a cap, and needn't be the lowest. Formulas show which atoms were joined at the start, and no multiple bonds.", "method": {"program": "PySCF 2.15.1, in Gaussian basis sets with density fitting. Elements beyond Kr have scalar-relativistic core potentials, and lighter ones no relativity.", "search": "The learned potential OrbMol-v2 searched each molecule's shapes, conformers and spins. It sought the path from random guesses with the bonds half made, and by drawing the free molecules together, and followed each saddle down on both sides. Isomers of one complex are taken to interconvert freely.", "structures": "The lowest few forms of each molecule and the lowest path's saddles were relaxed in ωB97X-D3(BJ), in def2-TZVP with def2-SVP on C and H. So were that path's intermediates, and the reactants' complex and the deepest one where the potential binds them by over 34 kJ/mol, in one whole spin. That functional also gave the harmonic vibrations (by finite differences), the dipoles, the Mayer bond orders and the Hirshfeld charges, whose free atoms are spherical, spin-restricted Hartree–Fock ones.", "energies": "Single points on those structures in def2-TZVPD, with no counterpoise correction. ωB97M-V is the main method, and each molecule has the spin that is lowest in it. Open shells are unrestricted, and so is a singlet saddle, pair's complex or molecule with a partly filled d shell, where ωB97X-D3(BJ) finds that lower. Those states were tested for stability only in that functional, from which the others start. The d⁰ molecules of Cr, Ru and Os were tested too, unless a doubt says otherwise, but are taken as open shells only where all four functionals prefer that by 8 kJ/mol or more, since exact exchange favours it. Other singlet molecules are restricted and untested. r²SCAN has no exact exchange, and usually puts barriers too low. Spin–orbit coupling is left out, but for the levels of free O, OH and halogen atoms, which are from separate first-order PBE0 runs in our DFT code.", "CCSD(T)": "On restricted Hartree–Fock orbitals with a frozen core, in def2-TZVPP, plus MP2's change on going to def2-QZVPP. It isn't extrapolated to a complete basis. Transition metals' outer s and p shells, and the d shells of Ga to Br and In to I, are correlated in these valence bases with no counterpoise correction, which overbinds their saddles and complexes (by up to 26 kJ/mol, or 39%, in a few tests in MP2).", "thermal_terms": "Ideal gases at 1 bar, of rigid rotors with unscaled harmonic vibrations, each in one conformer. The entropy of modes under about 100 cm⁻¹ is damped by Grimme's formula. All the methods share these terms.", "rates": "Transition-state theory from the free reactants over each saddle, with Eckart's tunnelling. That is in series with their meeting, as hard spheres 5 Å across, and with the products' parting, by detailed balance with such a meeting (or for a single product, with its falling apart at kT/h). They're forward rates, in the limit of high pressure, with any complex in a steady state. An error of 10 kJ/mol changes one eightfold at 300 °C. The shared entropies' error can be tenfold too, and isn't in the spread."}, "known_errors": ["Against measurements on small molecules, ωB97M-V missed three of our five marks. Its reaction enthalpies are off by 7 kJ/mol on average (8%) in 27 cases with no transition metal, which passed, and by 20 (24%) in 14 with one, which missed. Its 16 rates of abstraction are off threefold on average, which passed. Its 12 other rates are off twentyfold, and their changes between like cases by 106%, which missed. The worst are its only two of transition metals: Ti(NMe2)4 with NH3 is ten million times too slow, for no known reason, and Fe(CO)4 with H2, which changes spin, 20,000 times too fast. Its 20 activation energies are off by 7 kJ/mol (42%), which missed. In that order CCSD(T), which lacks that Ti case, is off by 6%, 16%, elevenfold, eightfold and 21%. Four more cases have no calculated rate. Nearly all the rates are of silanes and germanes, and none is of Mo, W, Ru, Rh or Ir, nor of an exchange between centres, a silylation, an addition to an oxo or a transfer of O.", "In 47 random cases with a rate, most of them small, a separate search from other random starts gave one over ten times higher in 1 (2%), by 300,000 times, and over ten times lower in 2.", "DFT refines only the potential's lowest saddle for a stage, unless that fails. ", "No site's model was checked against a measurement on a surface. So a small difference between two sites may be chance."], "molecules": {"HfCl4": {"spin": "singlet", "reacting_bonds": ["Hf–Cl 2.31 Å, order 1.17"], "charges_e": ["Hf +0.66"], "dipole_D": 0.0, "symmetry_number": 12}, "cyclo[NHSiH2NHSiH2]": {"spin": "singlet", "reacting_bonds": ["H–N 1.00 Å, order 0.96"], "dipole_D": 0.0, "symmetry_number": 4}, "Hf(cyclo[NSiH2NHSiH2])Cl3": {"spin": "singlet", "reacting_bonds": ["Hf–N 1.97 Å, order 1.16"], "charges_e": ["Hf +0.70"], "dipole_D": 3.44, "symmetry_number": 1}, "HCl": {"spin": "singlet", "reacting_bonds": ["H–Cl 1.28 Å, order 0.99"], "dipole_D": 1.26, "symmetry_number": 1}}, "reaction_enthalpy_at_298_K_kJ_mol": {"ωB97M-V": 44.7, "PW6B95-D3(BJ)": 45.8, "PBE0-D3(BJ)": 45.2, "r²SCAN-D4": 48.9, "CCSD(T)": 39.1, "range": "9.8 kJ/mol, 22% of their mean size", "signs": "agree"}, "of_which_zero_point_kJ_mol": -10.4, "reaction_entropy_at_298_K_J_mol_K": -2.3, "ωB97M-V_reaction_free_energy_at_1_bar_kJ_mol": {"100 °C": 46.3, "200 °C": 47.5, "300 °C": 48.7, "400 °C": 50.0}, "paths": [{"whole_spin": "singlet", "tries": 128, "path": "The lowest found. A lower one may exist.", "stages": [{"imaginary_mode_cm-1": "143i", "enthalpy_over_the_free_reactants_at_298_K_kJ_mol": {"ωB97M-V": 43.2, "PW6B95-D3(BJ)": 43.9, "PBE0-D3(BJ)": 36.1, "r²SCAN-D4": 40.0, "CCSD(T)": 38.6, "range": "7.8 kJ/mol, 19% of their mean size", "signs": "agree"}, "of_which_zero_point_kJ_mol": -6.8, "entropy_at_298_K_J_mol_K": -160.6, "parting": ["Hf–Cl 2.88 Å, order 0.33", "H–N 1.68 Å, order 0.11"], "forming": ["Hf–N 2.04 Å, order 0.94", "H–Cl 1.36 Å, order 0.79"], "charge_on_the_first_reactants_atoms_e": -0.02, "structure_Å": "Hf 0.00 0.00 0.00; Cl 0.15 -1.78 1.50; Cl -1.66 1.31 1.00; Cl -0.32 -1.13 -2.02; Cl 0.36 2.30 -1.70; N 4.00 0.45 1.40; H 4.87 0.32 1.89; Si 2.57 1.34 1.74; H 2.72 2.82 1.76; H 1.79 0.93 2.93; N 1.88 0.75 0.22; H 1.37 1.88 -0.91; Si 3.38 -0.14 -0.10; H 4.07 0.33 -1.32; H 3.16 -1.60 -0.20"}], "lowest_complexes_found": [{"what": "the reactants' complex", "enthalpy_over_the_free_reactants_at_298_K_kJ_mol": {"ωB97M-V": -90.3, "PW6B95-D3(BJ)": -87.3, "PBE0-D3(BJ)": -86.4, "r²SCAN-D4": -80.5, "range": "9.8 kJ/mol, 11% of their mean size", "signs": "agree"}, "entropy_at_298_K_J_mol_K": -164.9, "parting": ["Hf–Cl 2.36 Å, order 1.05", "H–N 1.02 Å, order 0.90"], "forming": ["Hf–N 2.33 Å, order 0.42", "H–Cl 3.00 Å, order 0.00"], "charge_on_the_first_reactants_atoms_e": -0.18}]}], "rates": {"°C": [100, 200, 300, 400], "log10_rate_constant_cm3_per_molecule_and_s": {"ωB97M-V": [-21.0, -19.6, -18.7, -18.1], "PW6B95-D3(BJ)": [-21.1, -19.7, -18.8, -18.1], "PBE0-D3(BJ)": [-20.0, -18.8, -18.1, -17.5], "r²SCAN-D4": [-20.5, -19.3, -18.4, -17.8], "CCSD(T)": [-20.3, -19.1, -18.3, -17.7], "range": [1.1, 0.9, 0.7, 0.6]}, "ωB97M-V_log10_chance_per_collision": [-11.4, -10.1, -9.2, -8.6], "ωB97M-V_limited_at_300_°C_by": "a saddle", "ωB97M-V_tunnelling_factor_at_the_highest_saddle": [1.0, 1.0, 1.0, 1.0]}, "doubts": ["Some of these results are doubtful; see the notes after them."], "notes_on_the_results": {"doubts": ["cyclo[NHSiH2NHSiH2] has an imaginary mode, of 164i cm⁻¹, which is counted as real. A lower structure may lie near."]}, "run_times": ["search over shapes, conformers and spins, with the learned potential OrbMol-v2, 4 runs (2 to 13 atoms): 10 to 28 s each on 4 vCPUs (AMD EPYC, Intel Xeon).", "ωB97X-D3(BJ) relaxations and vibrations, and single points in four functionals, in PySCF, 2 runs (5 to 10 atoms): 181 to 187 s each on 8 vCPUs (AMD EPYC).", "ωB97X-D3(BJ) relaxations and vibrations, and single points in four functionals, in PySCF (13 atoms): 1,030 s on 16 vCPUs (AMD EPYC).", "ωB97X-D3(BJ) relaxations and vibrations, and single points in four functionals, in PySCF (2 atoms): 8 s on 4 vCPUs (AMD EPYC).", "search for a reaction's path, with the learned potential OrbMol-v2, 2 runs (15 atoms): 320 to 490 s each on 16 vCPUs (AMD EPYC).", "ωB97X-D3(BJ) saddle search and vibrations, and single points in four functionals, in PySCF (15 atoms): 1,469 s on 16 vCPUs (AMD EPYC).", "ωB97X-D3(BJ) relaxation of a complex, its vibrations, and single points in four functionals, in PySCF (15 atoms): 1,208 s on 16 vCPUs (Intel Xeon).", "CCSD(T) in a triple-zeta basis, and MP2 in that and a quadruple-zeta one, in PySCF, 2 runs (13 to 15 atoms): 3,412 to 4,866 s each on 32 vCPUs (AMD EPYC).", "CCSD(T) in a triple-zeta basis, and MP2 in that and a quadruple-zeta one, in PySCF, 2 runs (5 to 10 atoms): 256 to 264 s each on 8 vCPUs (AMD EPYC).", "CCSD(T) in a triple-zeta basis, and MP2 in that and a quadruple-zeta one, in PySCF (2 atoms): 4 s on 4 vCPUs (AMD EPYC)."]}